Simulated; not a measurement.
{"reaction": "MoCp(CO)2(NO) + Al(CH3)3 → Mo(CH3)(CO)2(NO) + Al(CH3)2Cp", "what": "Exchange of ligands in the gas: Cp on Mo changes places with CH3 on the Al of Al(CH3)3.", "abbreviations": {"Cp": "cyclopentadienyl, C5H5"}, "about": "One reaction of two uncharged molecules in the gas. The first is a precursor for atomic layer or chemical vapour deposition, a fragment of one or the product of its earlier exchanges, and the other a co-reactant, etchant, by-product or radical that it may meet. Such reactions run where doses overlap, and are only analogues of those on a surface. The reaction was listed by rule, so the same pair may react faster in another way, and its molecules may never have been made. Each is taken as a monomer, though some, such as BH3 and many of Al's, dimerise. Formulas show which atoms are joined, and no multiple bonds.", "method": {"program": "PySCF 2.15.1, in Gaussian basis sets with density fitting. Elements beyond Kr have scalar-relativistic core potentials, and lighter ones no relativity.", "search": "The learned potential OrbMol-v2 searched each molecule's shapes, conformers and spins. It sought the path from random guesses with the bonds half made, and by drawing the free molecules together, and followed each saddle down on both sides. Isomers of one complex are taken to interconvert freely.", "structures": "The lowest few forms of each molecule and the lowest path's saddles were relaxed in ωB97X-D3(BJ), in def2-TZVP with def2-SVP on C and H. So were that path's intermediates, and the reactants' complex and the deepest one where the potential binds them by over 34 kJ/mol, in one whole spin. That functional also gave the harmonic vibrations (by finite differences), the dipoles, the Mayer bond orders and the Hirshfeld charges, whose free atoms are spherical, spin-restricted Hartree–Fock ones. A structure that is marked as repeated is ωB97X-V's instead, as are its vibrations.", "energies": "Single points on those structures in def2-TZVPD, with no counterpoise correction. ωB97M-V is the main method, and each molecule has the spin that is lowest in it. Open shells are unrestricted, and so is a singlet saddle, pair's complex or molecule with a partly filled d shell, where ωB97X-D3(BJ) finds that lower. Those states were tested for stability only in that functional, from which the others start. The d⁰ molecules of Cr, Ru and Os were tested too, unless a doubt says otherwise, but are taken as open shells only where all four functionals prefer that by 8 kJ/mol or more, since exact exchange favours it. Other singlet molecules are restricted and untested. r²SCAN has no exact exchange, and usually puts barriers too low. Spin–orbit coupling is left out, but for the levels of free O, OH and halogen atoms, which are from separate first-order PBE0 runs in our DFT code.", "CCSD(T)": "On restricted Hartree–Fock orbitals with a frozen core, in def2-TZVPP, plus MP2's change on going to def2-QZVPP. It isn't extrapolated to a complete basis. Transition metals' outer s and p shells, and the d shells of Ga to Br and In to I, are correlated in these valence bases with no counterpoise correction, which overbinds their saddles and complexes (by up to 26 kJ/mol, or 39%, in a few tests in MP2).", "thermal_terms": "Ideal gases at 1 bar, of rigid rotors with unscaled harmonic vibrations, each in one conformer. The entropy of modes under about 100 cm⁻¹ is damped by Grimme's formula. All the methods share these terms.", "rates": "Transition-state theory from the free reactants over each saddle, with Eckart's tunnelling. That is in series with their meeting, as hard spheres 5 Å across, and with the products' parting, by detailed balance with such a meeting (or for a single product, with its falling apart at kT/h). They're forward rates, in the limit of high pressure, with any complex in a steady state. An error of 10 kJ/mol changes one eightfold at 300 °C. The shared entropies' error can be tenfold too, and isn't in the spread."}, "known_errors": ["Against measurements on small molecules, ωB97M-V missed three of our five marks. Its reaction enthalpies are off by 7 kJ/mol on average (8%) in 27 cases with no transition metal, which passed, and by 20 (24%) in 14 with one, which missed. Its 16 rates of abstraction are off threefold on average, which passed. Its 12 other rates are off twentyfold, and their changes between like cases by 106%, which missed. The worst are its only two of transition metals: Ti(NMe2)4 with NH3 is ten million times too slow, for no known reason, and Fe(CO)4 with H2, which changes spin, 20,000 times too fast. Its 20 activation energies are off by 7 kJ/mol (42%), which missed. In that order CCSD(T), which lacks that Ti case, is off by 6%, 16%, elevenfold, eightfold and 21%. Four more cases have no calculated rate. Nearly all the rates are of silanes and germanes, and none is of Mo, W, Ru, Rh or Ir, nor of an exchange between centres, a silylation, an addition to an oxo or a transfer of O.", "In 47 random cases with a rate, most of them small, a separate search from other random starts gave one over ten times higher in 1 (2%), by 300,000 times, and over ten times lower in 2.", "DFT refines only the potential's lowest saddle for a stage, unless that fails. "], "molecules": {"MoCp(CO)2(NO)": {"spin": "singlet", "reacting_bonds": ["Mo–C 2.34 Å, order 0.40; summed over that group's 5 donor atoms, 1.78"], "charges_e": ["Mo +0.36"], "dipole_D": 3.64, "symmetry_number": 1}, "Al(CH3)3": {"spin": "singlet", "reacting_bonds": ["Al–C 1.96 Å, order 1.05"], "dipole_D": 0.01, "symmetry_number": 6}, "Mo(CH3)(CO)2(NO)": {"spin": "singlet", "reacting_bonds": ["Mo–C 2.17 Å, order 0.88"], "charges_e": ["Mo +0.53"], "dipole_D": 1.34, "symmetry_number": 1}, "Al(CH3)2Cp": {"spin": "singlet", "reacting_bonds": ["Al–C 2.26 Å, order 0.42; summed over that group's 5 donor atoms, 1.88"], "charges_e": ["Al +0.50"], "dipole_D": 0.93, "symmetry_number": 1}}, "reaction_enthalpy_at_298_K_kJ_mol": {"ωB97M-V": 235.9, "PW6B95-D3(BJ)": 224.7, "PBE0-D3(BJ)": 223.7, "r²SCAN-D4": 217.3, "CCSD(T)": 253.4, "range": "36.1 kJ/mol, 16% of their mean size", "signs": "agree"}, "of_which_zero_point_kJ_mol": -6.5, "ωB97M-V_reaction_free_energy_at_1_bar_kJ_mol": {"100 °C": 224.6, "200 °C": 221.4, "300 °C": 218.0, "400 °C": 214.6}, "paths": [{"whole_spin": "singlet", "tries": 128, "path": "The lowest that one search found. A lower one may exist.", "another_search": "Those tries were in two searches, and the other's path is 3.9 powers of ten slower at 300 °C in ωB97M-V.", "stages": [{"repeated": "So it was repeated in ωB97X-V, which gave any structure and vibrations here. ", "saddle_between": "the reactants' complex and an intermediate with both the old and the new bonds, by descents in DFT", "imaginary_mode_cm-1": "102i", "enthalpy_over_the_free_reactants_at_298_K_kJ_mol": {"ωB97M-V": 92.5, "PW6B95-D3(BJ)": 76.5, "PBE0-D3(BJ)": 78.4, "r²SCAN-D4": 77.0, "range": "16.0 kJ/mol, 20% of their mean size", "signs": "agree"}, "of_which_zero_point_kJ_mol": 1.4, "entropy_at_298_K_J_mol_K": -201.8, "parting": ["Mo–C 2.45 Å, order 0.35; summed over that group's 5 donor atoms, 1.11", "Al–C 2.00 Å, order 0.88"], "forming": ["Mo–C 2.71 Å, order 0.25", "Al–C 2.40 Å, order 0.27; summed over that group's 5 donor atoms, 0.38"], "charge_on_the_first_reactants_atoms_e": 0.14, "structure_Å": "Mo 0.00 0.00 0.00; C -2.06 1.46 -0.28; H -1.86 2.30 -0.95; C -2.29 1.56 1.14; H -2.38 2.51 1.67; C -2.72 0.29 1.60; H -2.98 0.03 2.63; C -2.70 -0.61 0.51; H -2.97 -1.66 0.54; C -2.35 0.13 -0.67; H -2.41 -0.25 -1.69; C 0.36 0.63 -1.84; O 0.61 0.98 -2.90; C 0.17 -1.83 -0.68; O 0.28 -2.90 -1.10; N 1.76 0.02 0.24; O 2.92 0.04 0.31; Al -0.42 1.51 2.64; C 0.76 2.80 1.72; H 0.89 2.67 0.63; H 0.37 3.82 1.86; H 1.77 2.77 2.16; C 0.08 -0.43 2.67; H 1.12 -0.52 3.05; H -0.01 -1.22 1.90; H -0.60 -0.81 3.45; C -1.31 2.08 4.30; H -0.59 2.07 5.14; H -1.69 3.12 4.24; H -2.15 1.44 4.60"}, {"repeated": "So it was repeated in ωB97X-V, which gave any structure and vibrations here.", "no_barrier": "On the potential the free products can fall together into an intermediate with both the old and the new bonds with no barrier. ωB97X-V single points at 25 places on that approach, from +5 to -184 kJ/mol over those molecules in their lowest spins (with the zero of the first run), show none over 4 kJ/mol, though one between two of them wouldn't show, and that functional and basis tend to bind more than ωB97M-V does."}], "lowest_complexes_found": [{"what": "the reactants' complex", "enthalpy_over_the_free_reactants_at_298_K_kJ_mol": {"ωB97M-V": -57.5, "PW6B95-D3(BJ)": -47.6, "PBE0-D3(BJ)": -44.8, "r²SCAN-D4": -45.0, "range": "12.7 kJ/mol, 26% of their mean size", "signs": "agree"}, "entropy_at_298_K_J_mol_K": -180.3, "parting": ["Mo–C 2.33 Å, order 0.37; summed over that group's 5 donor atoms, 1.88", "Al–C 1.98 Å, order 1.02"], "forming": ["Mo–C 4.09 Å, order 0.00", "Al–C 4.51 Å, order 0.00"], "other_bonds_between_the_two": ["O–Al 2.08 Å, order 0.36"], "charge_on_the_first_reactants_atoms_e": 0.28}]}], "rates": {"caution": "Some of these results are doubtful; see the notes after them.", "°C": [100, 200, 300, 400], "log10_rate_constant_cm3_per_molecule_and_s": {"ωB97M-V": [-41.0, -34.0, -29.4, -26.1], "PW6B95-D3(BJ)": [-39.5, -32.7, -28.4, -25.2], "PBE0-D3(BJ)": [-39.3, -32.6, -28.3, -25.2], "r²SCAN-D4": [-38.4, -31.9, -27.7, -24.7], "range": [2.6, 2.1, 1.7, 1.4]}, "ωB97M-V_log10_chance_per_collision": [-31.5, -24.5, -19.9, -16.7], "ωB97M-V_limited_at_300_°C_by": "the products' parting, so this is only a ceiling, and the need to line up can make the real rate far lower", "ωB97M-V_tunnelling_factor_at_the_highest_saddle": [1.0, 1.0, 1.0, 1.0], "notes_on_the_results": {"caution": ["The other search's path has a saddle, whose enthalpy in ωB97M-V is +190 kJ/mol over the free reactants, and gives a log10 rate constant of -33.3 at 300 °C. The path here may go through as narrow a pass, whose entropy its ceiling leaves out, so the real rate may be as low as that."]}}, "doubts": ["Some of these results are doubtful; see the notes after them."], "notes_on_the_results": {"doubts": ["The other search's path has a saddle, whose enthalpy in ωB97M-V is +190 kJ/mol over the free reactants, and gives a log10 rate constant of -33.3 at 300 °C. The path here may go through as narrow a pass, whose entropy its ceiling leaves out, so the real rate may be as low as that."]}, "run_times": ["search over shapes, conformers and spins, with the learned potential OrbMol-v2, 4 runs (11 to 19 atoms): 26 to 121 s each on 4 vCPUs (AMD EPYC).", "ωB97X-D3(BJ) relaxations and vibrations, and single points in four functionals, in PySCF, 3 runs (11 to 19 atoms): 802 to 5,195 s each on 8 vCPUs (AMD EPYC).", "ωB97X-D3(BJ) relaxations and vibrations, and single points in four functionals, in PySCF (13 atoms): 320 s on 4 vCPUs (AMD EPYC).", "search for a reaction's path, with the learned potential OrbMol-v2, 2 runs (30 atoms): 1,464 to 1,998 s each on 16 vCPUs (AMD EPYC, Intel Xeon).", "ωB97X-D3(BJ) single points along a path, and a saddle search from its top, in PySCF, 2 runs (30 atoms): 12,287 to 14,180 s each on 16 vCPUs (AMD EPYC).", "ωB97X-V single points along a path, and a saddle search from its top, in PySCF (30 atoms): 44,505 s on 32 vCPUs (AMD EPYC).", "ωB97X-D3(BJ) relaxation of a complex, its vibrations, and single points in four functionals, in PySCF (30 atoms): 7,391 s on 16 vCPUs (AMD EPYC).", "ωB97X-D3(BJ) saddle search and vibrations, and single points in four functionals, in PySCF (30 atoms): 32,106 s on 16 vCPUs (Intel Xeon).", "ωB97X-V saddle search and vibrations, and single points in four functionals, in PySCF (30 atoms): 21,568 s on 32 vCPUs (Intel Xeon).", "ωB97X-V single points along a path, in PySCF (30 atoms): 4,331 s on 32 vCPUs (AMD EPYC).", "CCSD(T) in a triple-zeta basis, and MP2 in that and a quadruple-zeta one, in PySCF (17 atoms): 10,282 s on 32 vCPUs (AMD EPYC).", "CCSD(T) in a triple-zeta basis, and MP2 in that and a quadruple-zeta one, in PySCF (13 atoms): 398 s on 8 vCPUs (AMD EPYC).", "CCSD(T) in a triple-zeta basis, and MP2 in that and a quadruple-zeta one, in PySCF, 2 runs (11 to 19 atoms): 1,857 to 1,946 s each on 16 vCPUs (AMD EPYC)."]}